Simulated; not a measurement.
{"title": "Diffusion of F through NbO-type WN, as an interstitial", "series": ["F in conducting nitrides, between the sites", "Light impurities in NbO-type WN, between the sites"], "method": "Plane-wave PAW DFT in VASP 6.6.1, in a neutral periodic cell of the ideal crystal, of fixed size, with no spin–orbit coupling. The supercells have no spin, though PBEsol tested the guest's main structures for a moment. The learned potentials PET-MAD-S 1.6 and PET-OMAD-S 1.0 proposed structures and shaped the optimiser's steps, and give none of the values. r²SCAN relaxed them with quicker settings: a coarse 2×2×2 k-mesh, a smearing of 0.2 eV, a cutoff of 400 eV, and softer PAW datasets, some with fewer semicore shells. Those also gave the guest's force constants, by central differences with the host held still. Its final energies are single points at 500 eV, with the recommended or harder datasets, on a 5×5×5 mesh in the coarse mesh's density (Harris's energy), extrapolated from a smearing of 0.1 eV to none. For those each structure was given any symmetry that it had within 0.1 Å, and stretched to those datasets' lattice, which was relaxed at 800 eV. r²SCAN+rVV10, PBEsol and RPBE gave single points at those structures on the coarse mesh, stretched to each one's own lattice (for r²SCAN+rVV10 only to first order, by the pressure), and take r²SCAN's correction for the mesh and its force constants. Each relaxed its own gases and elements.", "search": "Between them the potentials found 43 forms and tried 185 paths. r²SCAN's runs on those that could matter numbered 41 for single points, 1 for relaxations and 3 for searches for saddles. Each new saddle that converged was followed down to its ends. Twenty random cases were searched again, harder and from another seed but with the same potentials. They gave no path that was over 0.02 eV (1%) lower. The guest may push out a host atom that stays near, but the crystal has no other defect. In a real film, grain boundaries are often much faster than the lattice.", "definitions": "A migration barrier is the highest saddle of the lowest path found on which the guest can travel without end in those directions, over its lowest form. Directions are on the conventional cell's three axes. The diffusivity is a lone interstitial's, from harmonic transition-state theory for each hop found, summed over the crystal's network of them. It counts only the guest's own vibrations, and leaves out the host's, tunnelling, recrossing, expansion, melting and changes of phase. The theory fails where a barrier is under a few kT, and an error of 0.1 eV is 0.75 decades at 400 °C. The activation energy and D₀ are those of the tangent to ln D against 1/kT. The permeability is the interstitials' steady flux times a film's thickness, with 1 bar of each named gas on one side and no guest on the other. It assumes a dilute solution, surfaces in equilibrium with the gases, and that no compound of the guest forms, so under a reactive gas it's only a coefficient, to be scaled down to the guest's real activity. A relaxation volume is the defect's swelling of the crystal at a fixed shape: the rise in the cell's pressure times its volume, over the bulk modulus for an even scaling of the perfect crystal. A free crystal's can differ much where the crystal is anisotropic or its atoms shift under pressure, and a small one even in sign. The strain energy is roughly what the even swelling would release, and hasn't been taken off.", "known_errors": "We found no sound measurement for this sort of guest and host, so these values are unchecked. In tests, a still finer mesh moved barriers by up to 0.04 eV (3%) in eight cases, harder datasets at 600 eV by up to 0.01 eV (1%) in six, and a self-consistent density by as much in five. The fine mesh's own correction can be 0.2 eV (about 10%), so the path that the coarse one chose may not be quite the lowest. The cell's size wasn't tested. Relaxation volumes come from the coarse mesh, and were up to 12% off for five interstitials, and probably about 20% for copper's vacancy, though one doubtful test gave 50%. A hop that seemed to lie well under the highest had only one single point, which can miss its top.", "doubts": ["Some of these results are doubtful; see the notes after them."], "host": {"name": "NbO-type WN", "structure": "NbO type, which is rock salt with ordered vacancies on a quarter of both sites", "space_group": "Pm-3m (221)", "r²SCAN lattice constants, Å": [4.107, 4.107, 4.107], "r²SCAN bulk modulus, under a uniform stretch with no relaxation, GPa": 372, "supercell": "96 sites, about 12 Å or more from their images", "formation energy, eV per atom": {"r²SCAN": -0.45, "r²SCAN+rVV10": -0.51, "PBEsol": -0.54, "RPBE": -0.23}, "r²SCAN mean Bader charges, e": {"W": 1.46, "N": -1.46}}, "traps": "In r²SCAN, the N vacancy binds this guest by 3.27 eV. In r²SCAN, the W vacancy binds this guest by 3.34 eV. That vacancy isn't a plain one: with the guest a host atom leaves its site. With vacancies in equilibrium, r²SCAN has at most about 10^-1 of the guests as interstitials at 400 °C. So a measured diffusivity would be that much lower, unless the guest moves faster with vacancies, which wasn't calculated. Such traps lower the effective diffusivity, but not the steady permeation by interstitials.", "values": {"migration barrier in all three dimensions, eV": {"static": {"r²SCAN": 4.68, "r²SCAN+rVV10": 4.69, "PBEsol": 4.39, "RPBE": 4.23}, "with zero-point energies": {"r²SCAN": 4.71, "r²SCAN+rVV10": 4.72, "PBEsol": 4.38, "RPBE": 4.25}}, "agreement": "r²SCAN, r²SCAN+rVV10, PBEsol and RPBE put the lowest static barrier from 4.23 to 4.69 eV, a spread of 10% of r²SCAN's value.", "diffusivity": {"log₁₀ D, with D in m²/s": {"100 °C": {"r²SCAN": -70.6, "r²SCAN+rVV10": -70.6, "PBEsol": -66.0, "RPBE": -64.1}, "400 °C": {"r²SCAN": -42.2, "r²SCAN+rVV10": -42.1, "PBEsol": -39.5, "RPBE": -38.5}, "800 °C": {"r²SCAN": -29.0, "r²SCAN+rVV10": -28.9, "PBEsol": -27.3, "RPBE": -26.6}}, "activation energy at 400 °C, eV": {"r²SCAN": 4.73, "r²SCAN+rVV10": 4.73, "PBEsol": 4.4, "RPBE": 4.26}, "log₁₀ D₀ at 400 °C, with D₀ in m²/s": {"r²SCAN": -6.8, "r²SCAN+rVV10": -6.6, "PBEsol": -6.6, "RPBE": -6.6}}, "log₁₀ of the permeability, in atoms m⁻¹ s⁻¹": {"under F₂": {"100 °C": {"r²SCAN": -29.8, "r²SCAN+rVV10": -29.0, "PBEsol": -31.7, "RPBE": -35.0}, "400 °C": {"r²SCAN": -8.4, "r²SCAN+rVV10": -7.9, "PBEsol": -9.4, "RPBE": -11.3}, "800 °C": {"r²SCAN": 1.6, "r²SCAN+rVV10": 1.9, "PBEsol": 1.0, "RPBE": -0.2}}, "under HF and H₂": {"100 °C": {"r²SCAN": -67.2, "r²SCAN+rVV10": -66.4, "PBEsol": -68.8, "RPBE": -70.8}, "400 °C": {"r²SCAN": -29.3, "r²SCAN+rVV10": -28.8, "PBEsol": -30.1, "RPBE": -31.2}, "800 °C": {"r²SCAN": -11.6, "r²SCAN+rVV10": -11.2, "PBEsol": -12.1, "RPBE": -12.8}}}}, "the lowest form, in r²SCAN": {"form": "The guest is on a site of N, 0.03 Å from its centre. An atom of N (2.9 Å from the guest) lies off the sites, or shares one.", "guest's nearest atoms' distances, Å": {"W": [2.2, 2.2, 2.25, 2.25], "N": [2.86]}, "guest's Bader charge, e": -0.8, "guest's Bader volume, Å³": 9.5, "quanta of the guest's vibrations, meV": [29, 44, 51], "relaxation volume, Å³": 7.1, "strain energy of the fixed cell, eV": 0.05, "atoms around the guest (x y z from it, Å)": "W 0.00 -0.20 2.19; W 0.00 2.19 -0.20; W 0.00 -2.25 0.02; W 0.00 0.02 -2.25; N 0.00 2.02 2.02; N -2.03 -0.02 2.03; N 2.03 2.03 -0.02; N 2.03 -0.02 2.03; N -2.03 2.03 -0.02; N -2.03 -2.06 -0.02; N 2.03 -0.02 -2.06; N -2.03 -0.02 -2.06; N 2.03 -2.06 -0.02"}, "the highest saddle for travel in all three dimensions, in r²SCAN": {"on a hop in which": "the guest moves 2.61 Å", "form": "The guest lies 1.68 Å from the nearest site, which is one of W.", "guest's nearest atoms' distances, Å": {"W": [1.95, 1.95, 1.95], "N": [2.15, 2.15, 2.15]}, "guest's Bader charge, e": -0.73, "guest's Bader volume, Å³": 6.9, "quanta of the guest's vibrations across the path, meV": [88, 88], "relaxation volume, Å³": 11.4, "strain energy of the fixed cell, eV": 0.14, "atoms around the guest (x y z from it, Å)": "W -0.90 -1.49 0.90; W -0.90 0.90 -1.49; W 1.49 0.90 0.90; N 1.37 0.94 -1.37; N -0.94 -1.37 -1.37; N 1.37 -1.37 0.94; W -2.84 0.78 0.78; W -0.78 0.78 2.84; W -0.78 2.84 0.78; N -2.85 -1.31 0.79; N -0.79 -1.31 2.85; N 1.31 2.85 0.79; N -0.79 2.85 -1.31; N 1.31 0.79 2.85; N -2.85 0.79 -1.31"}, "path": {"about": "These hops can be repeated without end, with any steps between forms that differ by under 0.35 Å, which are taken to have no barrier and aren't listed. Energies here are r²SCAN's with the quicker settings, which can be 0.1 eV or more off, over form A, which is the lowest. A form with no energy wasn't fully relaxed in DFT, and its shape may be a learned potential's. A is in none of these hops, so the barrier includes their forms' height over it, and reaching them from A may cost more.", "forms": {"A": {"energy, eV": 0.0, "form": "The guest is on a site of N, 0.03 Å from its centre. An atom of N (2.9 Å from the guest) lies off the sites, or shares one.", "guest's nearest atoms' distances, Å": {"W": [2.2, 2.2, 2.25, 2.25], "N": [2.86]}}, "B": {"energy, eV": null, "form": "The guest lies 2.04 Å from the nearest site, which is one of W.", "guest's nearest atoms' distances, Å": {"W": [2.28, 2.29, 2.3, 2.3, 2.3, 2.31], "N": [2.87, 2.87, 2.87, 2.88, 2.88, 2.88, 2.89, 2.89, 2.9, 2.9, 2.9, 2.9]}}, "C": {"energy, eV": null, "form": "The guest lies 1.69 Å from the nearest site, which is one of N.", "guest's nearest atoms' distances, Å": {"N": [2.09, 2.09, 2.09, 2.71, 2.71], "W": [2.14, 2.14, 2.15]}}}, "hops": [{"from": "B", "to": "C", "in which": "the guest moves 2.61 Å", "top, eV": 4.65}, {"from": "C", "to": "C", "top, eV": null, "note": "No saddle was shown to join these forms. The path is a learned potential's or a straight one, which DFT checked only by single points."}, {"from": "C", "to": "B", "in which": "the guest moves 2.61 Å", "top, eV": 4.65}]}, "notes_on_the_results": {"doubts": ["This crystal has empty places, and in the lowest interstitial at least one of its atoms has left its own site, which may take a high barrier. By the quicker settings, the guest in the undisturbed crystal lies about 2.6 eV higher, and would have a higher solution energy, a stronger binding to vacancies and perhaps a lower barrier, by up to that much.", "So high a barrier has many rival paths, and may be too high."]}, "run_times": ["a perfect crystal, relaxed in r²SCAN in VASP, 3 runs (1 to 6 atoms): 75 to 415 s each on 32 vCPUs (AMD EPYC).", "a perfect crystal, relaxed in PBEsol in VASP, 2 runs (1 to 6 atoms): 55 to 109 s each on 32 vCPUs (AMD EPYC).", "a perfect crystal, relaxed in RPBE in VASP, 2 runs (1 to 6 atoms): 168 to 188 s each on 32 vCPUs (AMD EPYC).", "a perfect crystal, relaxed in r²SCAN+rVV10 in VASP, 2 runs (1 to 6 atoms): 73 to 269 s each on 32 vCPUs (AMD EPYC).", "a reference gas, relaxed in r²SCAN in VASP, with its vibrations, 4 runs (2 atoms): 197 to 355 s each on 16 vCPUs (AMD EPYC, Intel Xeon).", "a reference gas, relaxed in PBEsol in VASP, with its vibrations, 4 runs (2 atoms): 131 to 195 s each on 16 vCPUs (AMD EPYC, Intel Xeon).", "a reference gas, relaxed in RPBE in VASP, with its vibrations, 4 runs (2 atoms): 90 to 185 s each on 16 vCPUs (AMD EPYC).", "a reference gas, relaxed in r²SCAN+rVV10 in VASP, with its vibrations, 4 runs (2 atoms): 550 to 1,448 s each on 16 vCPUs (AMD EPYC).", "single points in r²SCAN and r²SCAN+rVV10 in VASP, with Bader charges by critic2, and r²SCAN's levels on the fine mesh, 4 runs (96 to 97 atoms): 2,081 to 5,053 s each on 32 vCPUs (AMD EPYC, Intel Xeon).", "a PBEsol single point in VASP, on the coarse mesh, 4 runs (96 to 97 atoms): 477 to 728 s each on 16 vCPUs (AMD EPYC, Intel Xeon).", "a RPBE single point in VASP, on the coarse mesh, 4 runs (96 to 97 atoms): 748 to 1,941 s each on 16 vCPUs (AMD EPYC, Intel Xeon).", "a search for forms and paths with the learned potential PET-MAD-S 1.6, which only proposes structures (97 atoms): 1,346 s on 8 vCPUs (AMD EPYC).", "a search for forms and paths with the learned potential PET-OMAD-S 1.0, which only proposes structures (97 atoms): 1,304 s on 8 vCPUs (AMD EPYC).", "the choice of the next runs, with any further paths from the learned potential PET-MAD-S 1.6, 7 runs: 4 to 6 s each on 4 vCPUs (AMD EPYC, Intel Xeon).", "a r²SCAN single point in VASP, to screen a proposed structure, 41 runs (97 atoms): 444 to 2,059 s each on 16 vCPUs (AMD EPYC, Intel Xeon).", "a r²SCAN relaxation in VASP, with the guest's force constants (97 atoms): 2,412 s on 32 vCPUs (Intel Xeon).", "a r²SCAN search for a saddle in VASP, with the guest's force constants and a descent to its ends, 3 runs (97 atoms): 3,352 to 11,950 s each on 32 vCPUs (AMD EPYC).", "PBEsol single points in VASP, with and without spin, 2 runs (97 atoms): 989 to 1,856 s each on 16 vCPUs (AMD EPYC)."]}